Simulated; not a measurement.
{"series": "Adsorption of the carboxylic acids, RCOOH, on amorphous Al₂O₃ with 7.2 OH per nm²", "what_changes": "the group R", "about": "These values are gathered from the members' own records, and the series may have further members that aren't given here. A pair of members is compared in the methods that have both. The methods disagree on it if two put it in opposite orders, each by more than any stated margin, and it's otherwise too close to tell if one is within that margin. Signs are counted likewise. A percentage is null where the mean size is within the margin. Agreement between methods doesn't show that they're right.", "quantities": [{"quantity": "adsorption energy, in eV", "methods_and_checks": ["Plane-wave PAW DFT, with one adsorbate in a periodic slab's cell. A learned potential proposed the poses, r²SCAN+rVV10 relaxed the best, and the other functionals took its lowest structure, which they relaxed again on metals and left as it was elsewhere, so another form may be lower in them. Each value is for the lowest structure found in which the adsorbate stays whole, counted from the clean slab and the free adsorbate, and is negative for binding. A member that reacted in every start, or in effect in its lowest structure, is missing. Reactions weren't searched for and no barrier was calculated, so a member with no remark on a lower product may be only metastable too. Members can also differ in their cell, as each one's coverage shows, and unlike surfaces in their slab's thickness and in how fully they're ended."], "members": [{"member": "HCOOH", "note": "0.9 per nm²; O bonded to the surface's Al at 1.97 Å, hydrogen-bonded; counted from a metastable form of the clean slab; the search also met a lower product of a reaction, at -1.44 eV in r²SCAN+rVV10; its class is unchecked against measurements", "r²SCAN+rVV10": -1.29, "rev-vdW-DF2": -1.15, "RPBE-D3": -1.0, "HSE06-D3": -1.18, "ωB97M-V": -1.21}, {"member": "AcOH", "note": "0.9 per nm²; O bonded to the surface's Al at 1.90 Å, hydrogen-bonded; counted from a metastable form of the clean slab; its class is unchecked against measurements", "r²SCAN+rVV10": -1.43, "rev-vdW-DF2": -1.28, "RPBE-D3": -1.12, "HSE06-D3": -1.33, "ωB97M-V": -1.34}, {"member": "EtCOOH", "note": "0.9 per nm²; O bonded to the surface's Al at 1.90 Å, hydrogen-bonded; counted from a metastable form of the clean slab; its class is unchecked against measurements", "r²SCAN+rVV10": -1.48, "rev-vdW-DF2": -1.33, "RPBE-D3": -1.18, "HSE06-D3": -1.41, "ωB97M-V": -1.42}, {"member": "tBuCOOH", "note": "0.9 per nm²; O bonded to the surface's Al at 1.93 Å, hydrogen-bonded; counted from a metastable form of the clean slab; its class is unchecked against measurements", "r²SCAN+rVV10": -1.56, "rev-vdW-DF2": -1.41, "RPBE-D3": -1.3, "HSE06-D3": -1.49, "ωB97M-V": -1.53}, {"member": "CF3COOH", "note": "0.9 per nm²; hydrogen-bonded, reaching below the outermost atoms; counted from a metastable form of the clean slab; the search also met a lower product of a reaction, at -1.76 eV in r²SCAN+rVV10; its class is unchecked against measurements", "r²SCAN+rVV10": -1.41, "rev-vdW-DF2": -1.24, "RPBE-D3": -1.12, "HSE06-D3": -1.27, "ωB97M-V": -1.28}], "agreement": {"margin": 0.05, "all methods": {"on_each_member's_sign": {"agree": 5, "disagree": 0}, "on_each_pair's_order": {"agree": 8, "disagree": 0, "too_close_to_tell": 2}}, "rev-vdW-DF2 against r²SCAN+rVV10": {"on_each_member's_sign": {"agree": 5, "disagree": 0}, "on_each_pair's_order": {"agree": 8, "disagree": 0, "too_close_to_tell": 2}, "mean_difference": 0.152, "mean_absolute_difference_as_percent_of_the_mean_size": 10.6, "mean_absolute_difference_in_changes_between_members_as_percent_of_their_mean_size": 9.8}, "RPBE-D3 against r²SCAN+rVV10": {"on_each_member's_sign": {"agree": 5, "disagree": 0}, "on_each_pair's_order": {"agree": 8, "disagree": 0, "too_close_to_tell": 2}, "mean_difference": 0.29, "mean_absolute_difference_as_percent_of_the_mean_size": 20.2, "mean_absolute_difference_in_changes_between_members_as_percent_of_their_mean_size": 18.0}, "HSE06-D3 against r²SCAN+rVV10": {"on_each_member's_sign": {"agree": 5, "disagree": 0}, "on_each_pair's_order": {"agree": 8, "disagree": 0, "too_close_to_tell": 2}, "mean_difference": 0.098, "mean_absolute_difference_as_percent_of_the_mean_size": 6.8, "mean_absolute_difference_in_changes_between_members_as_percent_of_their_mean_size": 29.5}, "ωB97M-V against r²SCAN+rVV10": {"on_each_member's_sign": {"agree": 5, "disagree": 0}, "on_each_pair's_order": {"agree": 8, "disagree": 0, "too_close_to_tell": 2}, "mean_difference": 0.078, "mean_absolute_difference_as_percent_of_the_mean_size": 5.4, "mean_absolute_difference_in_changes_between_members_as_percent_of_their_mean_size": 37.7}}}]}